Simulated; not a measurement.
{"formula": "MnTiTe4", "space_group": "P-3m1", "property": "magnetic ground state among collinear orders", "method": {"name": "r²SCAN+rVV10", "program": "dft", "known_error": "On metals of V to Ni other than oxides and halides in our tests, it told rightly whether a magnet has a net moment or is an antiferromagnet in 82 of 96, made strong magnets' net moments 14% too large on average, and gave moments to 13 of 22 that have no magnetic order. Its competing phases and elements may have used any of our builds. Put on one zero, their energies agreed within 0.13 meV per atom in nine of ten, but about one magnetic run in fifty ended in another state."}, "notes": ["The moments are spins alone, and a site's is that within a sphere whose radius is about 0.4 of its atom's shortest bond.", "A label such as Te1 counts that element's sites, in the structure's order.", "The values with spin–orbit coupling rest on a further run, with no atom moved and the spins started along c. All the others leave it out.", "The polarisation is averaged over about 0.1 eV.", "Moments that are too large can reverse the polarisation's sign, as they do in iron.", "In our tests, without rVV10, r²SCAN made most magnetic metals' net moments too large, a few by over half. A weak moment can be several times too large, and even a large one may not be real."], "caution": "Some of these results are doubtful; see the notes after them.", "structure": {"cell": {"a": 3.837, "c": 12.757}, "sites": [["Mn", "1a", 0, 0, 0], ["Ti", "1b", 0, 0, 0.5], ["Te", "2d", "1/3", "2/3", 0.1196], ["Te", "2d", "1/3", "2/3", 0.6309]], "relaxed_in": "r²SCAN+rVV10", "starting_structure": "a guess, made by putting other elements into another crystal's structure, and relaxing or resizing it with learned potentials"}, "values": {"magnetic_order": "ferromagnetic", "kind_of_order_is_decided_in_this_method": true, "net_moment_μB_per_formula_unit": 3.09, "magnetisation_T": 0.22, "site_moments_μB": {"Mn": 3.53, "Ti": 0.09, "Te1": -0.18}, "spin_polarisation_at_fermi_level_percent": 56, "with_spin_orbit": {"sizes_of_spin_moments_μB": {"Mn": 3.54, "Te": {"from": 0.03, "to": 0.17}}, "net_spin_moment_μB_per_formula_unit": 3.18}, "without_it_on_the_same_k_points": {"sizes_of_spin_moments_μB": {"Mn": 3.53, "Te": {"from": 0.03, "to": 0.18}}, "net_spin_moment_μB_per_formula_unit": 3.12}, "list_of_orders": [{"order": "parallel spins", "energy_meV_per_magnetic_atom": 0}, {"order": "spins opposed in none of the Mn–Mn pairs at 3.83 Å, none at 6.64 Å and all at 12.80 Å", "energy_meV_per_magnetic_atom": 3.0}, {"order": "spins opposed in 1/3 of the Mn–Mn pairs at 3.83 Å, 2/3 at 6.64 Å and none at 12.80 Å", "energy_meV_per_magnetic_atom": 36}, {"order": "spins opposed in 2/3 of the Mn–Mn pairs at 3.83 Å, 1/3 at 6.64 Å and all at 12.80 Å", "energy_meV_per_magnetic_atom": 52}]}, "ground_state": {"method": "r²SCAN+rVV10", "program": "dft", "energy_above_hull_meV_per_atom": 13}, "notes_on_the_results": {"notes": ["By their coarse meshes of k-points, the list's energies can be several meV off.", "This is the lowest state found from 13 collinear starts. The list's distances and energies, per Mn, are from rougher runs with fewer k-points, on the structure relaxed from parallel spins. With the two compared states relaxed and with the full k-points, the best other state lies 4.7 meV per Mn higher. The list leaves out further states, from +53 up."]}}